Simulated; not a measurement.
{"material": "Fm-3m Ir₂P(111) on P6₃mc PbI₂(0001) [4H polytype]", "family": "metals on semiconductors and insulators", "design": {"substrate": "PbI2", "film": "Ir2P", "fit": 1}, "method": "One abrupt interface between two stoichiometric slabs in vacuum, at 0 K, with the film strained to the substrate. Indices are on the axes of each space group's standard setting. Each crystal was relaxed beforehand in r²SCAN+rVV10 in VASP. The learned potential PET-MAD ranked its faces and endings, and with D3 chose the arrangement, and but for magnetic metals and some other magnets set the film's thinning and inner displacements and each slab's far face, which DFT holds as they are. r²SCAN+rVV10 in our DFT code (PAW, 480 eV, dipole correction) relaxed up to 6 Å on each side of the interface, and the same atoms of each slab alone, for up to three pairs of endings. The values are those of the pair with the highest work of separation less the cost of its two cuts, which is the potential's less what the bare slabs gain in DFT. Band edges are those of the unstrained bulk crystals in HSE06, plus any spin–orbit shift, lined up by the atoms' potentials in each slab's middle, and followed to the interface along any field there. The spin–orbit shifts of PbI₂ are HSE06's own, on that build. They're how far the whole zone's edges move, against the mean potential, when the coupling is turned on.", "check_against_measurements": {"summary": "The barriers were compared with published measurements on 249 pairs, whatever face was measured and with a pair's two barriers related by its measured gap, and were 0.45 eV off for electrons and 0.53 for holes (root mean square), with the largest misses on wide gaps. Their differences between two substrates under one metal beat predicting none, though for electrons only narrowly without the gaps of over 5 eV, but those between two metals on one substrate didn't: they were 0.44 eV off against 0.38, though 70% of those measured at 0.2 eV or more had the right sign. The works were compared with those of 62 pairs, mostly from liquid drops on ceramics or glass and then raised by 28% (the median by which the solid metals' calculated surface energies exceed their liquids' measured surface tensions), and were 0.76 J/m² too high on average, most of all on nitrides, SiC and diamond, and their differences were worse than predicting none (1.04 against 0.54 J/m²). The dipole is unchecked. Where two metals' barriers were calculated to differ by 0.65 eV or more, the measured difference was typically a third of that, so a ranking of metals is the calculation's, and may not hold in real contacts. The 25 electron barriers that were calculated at 0.6 eV or less, with 1.5 eV or more for holes, were 0.5 eV too low on average. About a fifth of the library was added after this comparison: most of its magnets, ordered alloys and semimetals, every crystal of over 24 atoms, and those with Pr, Nd or a noble gas. Eleven electron barriers with those metals, seven of them Cr's, were then 0.77 eV off, or 0.43 without Cr on BN, which was 2.2 eV too low. Three more were stopped unfinished.", "properties": {"electron barrier": {"bar": "missed, with an error in a change of substrate of 0.63 eV, against a bar of 0.40 and 1.31 for predicting no change", "least_change_taken_as_resolved": "0.65 eV"}, "hole barrier": {"bar": "missed, with an error in a change of substrate of 0.80 eV, against a bar of 0.40 and 1.71 for predicting no change", "least_change_taken_as_resolved": "0.8 eV"}}, "failed": {"a barrier's change between two metals on one substrate": "an error of 0.44 eV, against a bar of 0.40 and 0.38 for predicting no change", "work of separation": "an error in a change of 1.04 J/m², against a bar of 0.45 and 0.54 for predicting no change"}}, "known_limit": "Against measurements of liquid metals on crystals with a gap, this method's works of separation did worse than predicting no change. They are those of ideal, clean faces, and can be many times the measured ones, above all on diamond, SiC and nitrides.", "warnings": ["Nothing tests how far the two crystals would react in time, or whether this interface could be grown. Other faces, endings or oxygen contents can give very different values."], "caution": "Some of these results are doubtful; see the notes after them.", "substrate": {"formula": "PbI2", "space_group": "P6_3mc", "lattice_lengths_A": [4.57, 4.57, 14.122], "face": "(0001)", "cells_in_the_ending": 1, "outer_planes_before_relaxing": "I, Pb at 1.9 Å", "on_the_relaxed_bare_face": "each element's outermost atom lies at a depth of 0.0 Å for I and 1.9 Å for Pb", "hse06_gap_eV": 2.05, "r2scan_rvv10_gap_without_spin_orbit_coupling_eV": 2.59, "spin_orbit_coupling_included": true, "bare_ionisation_energy_eV": 6.44, "bare_electron_affinity_eV": 4.39}, "film": {"formula": "Ir2P", "space_group": "Fm-3m", "lattice_lengths_A": [5.531, 5.531, 5.531], "face": "(111)", "cells_in_the_ending": 1, "outer_planes_before_relaxing": "Ir, P at 0.8 Å, Ir at 1.6 Å", "on_the_relaxed_bare_face": "each element's outermost atom lies at a depth of 0.0 Å for Ir and 0.7 Å for P", "note": "The lattice lengths are the unstrained crystal's, and the bare levels the strained film's.", "bare_work_function_eV": 5.1}, "fit": "4 cells of Ir₂P(111) on 3 of PbI₂(0001), with [1-10] along [1-100], in 54.3 Å² and 84 atoms; the film is strained by +1.2% and +1.2% in the plane and −1.5% along its normal", "values": {"electron_barrier_eV": 0.96, "hole_barrier_eV": 1.09, "work_of_separation_J_per_m2": 0.85, "shortest_distance_across_A": 2.67, "interface_dipole_eV": -0.25}, "standard_errors": {}, "definitions": {"electron_barrier_eV": "The substrate's conduction edge less the Fermi level.", "hole_barrier_eV": "The Fermi level less the substrate's valence edge.", "work_of_separation_J_per_m2": "The energy to part the interface into two relaxed slabs, with the film still strained.", "shortest_distance_across_A": "The shortest distance between an atom of the substrate and one of the film.", "interface_dipole_eV": "How far joining raises the film's levels against the substrate's, from where a common vacuum level puts them."}, "search": ["the learned potential PET-MAD, with D3's dispersion, relaxed 32 placings, and has a work of separation of 0.90 J/m² for this one", "PbI₂ ends, before relaxing and in one cell of its face, in I, Pb at 1.9 Å", "Ir₂P ends, before relaxing and in one cell of its face, in Ir, P at 0.8 Å, Ir at 1.6 Å", "this PbI₂ is the 4H polytype, with four planes of anions to a repeat"], "other_endings": [], "bonding": "shortest distance across 2.67 Å (Ir–Pb, the film's atom first); contacts within 1.17 times their covalent radii and 0.7 Å of both atoms' shortest: Ir–Pb 1.8 per nm² at 2.67 Å, Ir–I 5.5 per nm² at 2.68–2.69 Å", "structure": {"cell_A": [[0.0, 7.915, 0.0], [-6.855, -3.957, 0.0], [0.0, 0.0, 51.84]], "symbols": "I Pb I I Pb I I Pb I I Pb I I Pb I I Pb I I Pb I I Pb I I Pb I I Pb I I Pb I I Pb I Ir P Ir Ir P Ir Ir P Ir Ir P Ir Ir P Ir Ir P Ir Ir P Ir Ir P Ir Ir P Ir Ir P Ir Ir P Ir Ir P Ir Ir P Ir Ir P Ir Ir P Ir Ir P Ir", "substrate_atoms": 36, "positions_from_the_learned_potential_A": [[-4.57, 2.63, 6.7], [-2.29, 1.31, 8.59], [-4.57, -0.0, 10.46], [-2.28, 1.32, 13.79], [-4.57, 2.64, 15.68], [-4.57, -0.0, 17.56], [-4.57, 2.64, 20.85], [-2.28, 1.32, 22.74], [-4.57, -0.0, 24.62], [-2.5, 1.45, 27.94], [-4.58, 2.64, 31.81], [-4.58, -0.65, 31.68], [-0.0, 2.63, 6.7], [-4.57, 5.27, 8.59], [-0.0, 7.91, 10.46], [-4.57, -2.64, 13.79], [-0.0, 2.64, 15.68], [0.0, 0.0, 17.56], [-0.0, 2.64, 20.85], [-4.57, -2.64, 22.74], [0.0, 0.0, 24.62], [-4.57, 5.05, 27.94], [-0.01, 2.65, 29.33], [-0.58, 0.34, 31.68], [-2.29, 6.59, 6.7], [-0.0, 5.27, 8.59], [-2.29, 3.95, 10.46], [-0.0, 5.28, 13.79], [-2.28, 6.6, 15.68], [-2.28, 3.96, 17.56], [-2.28, 6.6, 20.85], [-0.0, 5.28, 22.74], [-2.28, 3.96, 24.62], [-6.65, 1.45, 27.94], [-2.29, -1.31, 29.34], [-1.72, 4.29, 31.68], [-5.71, -3.28, 45.14], [-3.43, 0.67, 44.51], [-4.57, 2.65, 43.63], [-3.43, 0.67, 42.1], [-4.57, 2.66, 41.3], [-5.72, -3.28, 40.53], [-4.57, 2.65, 38.94], [-5.72, -3.28, 38.18], [-3.44, 0.68, 37.37], [-5.73, -3.22, 35.85], [-0.02, 6.63, 34.98], [-4.57, 2.65, 34.49], [-5.71, 0.67, 45.14], [-3.43, 4.63, 44.51], [-4.57, -1.31, 43.63], [-3.43, 4.63, 42.1], [-4.57, -1.3, 41.3], [-5.72, 0.68, 40.53], [-4.56, -1.3, 38.95], [-5.72, 0.67, 38.18], [-3.43, 4.62, 37.37], [-5.76, 0.63, 35.85], [-0.0, 2.65, 34.97], [-4.57, -1.32, 34.28], [-2.29, -1.31, 45.14], [-0.0, 2.65, 44.51], [-1.14, 4.63, 43.63], [-0.0, 2.65, 42.1], [-1.15, 4.63, 41.3], [-2.29, -1.3, 40.53], [-1.15, 4.65, 38.95], [-2.29, -1.3, 38.18], [-0.0, 2.65, 37.44], [-2.29, -1.31, 35.85], [-3.4, 4.64, 34.98], [-1.14, 4.64, 34.28], [-2.29, 2.65, 45.14], [-0.0, 6.61, 44.51], [-1.14, 0.67, 43.63], [-0.0, 6.61, 42.1], [-1.15, 0.68, 41.3], [-2.29, 2.65, 40.53], [-1.15, 0.67, 38.95], [-2.29, 2.66, 38.18], [-6.85, 2.66, 37.37], [-2.23, 2.64, 35.85], [-3.43, 0.65, 34.98], [-1.16, 0.68, 34.28]], "relaxed_positions_A": [[-4.57, 2.63, 6.7], [-2.29, 1.31, 8.59], [-4.57, -0.0, 10.46], [-2.28, 1.32, 13.79], [-4.57, 2.64, 15.68], [-4.57, 0.0, 17.56], [-4.57, 2.64, 20.85], [-2.28, 1.32, 22.74], [-4.57, 0.0, 24.62], [-2.51, 1.4, 27.9], [-4.62, 2.63, 31.85], [-4.61, -0.68, 31.69], [-0.0, 2.63, 6.7], [-4.57, 5.27, 8.59], [-0.0, 7.91, 10.46], [-4.57, -2.64, 13.79], [0.0, 2.64, 15.68], [0.0, 0.0, 17.56], [0.0, 2.64, 20.85], [-4.57, -2.64, 22.74], [0.0, 0.0, 24.62], [-4.61, 5.01, 27.9], [-0.03, 2.61, 29.31], [-0.64, 0.28, 31.69], [-2.29, 6.59, 6.7], [-0.0, 5.27, 8.59], [-2.29, 3.95, 10.46], [0.0, 5.28, 13.79], [-2.28, 6.6, 15.68], [-2.28, 3.96, 17.56], [-2.28, 6.6, 20.85], [0.0, 5.28, 22.74], [-2.28, 3.96, 24.62], [-6.66, 1.42, 27.93], [-2.32, -1.36, 29.3], [-1.73, 4.23, 31.7], [-5.71, -3.27, 45.16], [-3.42, 0.68, 44.54], [-4.56, 2.66, 43.66], [-3.42, 0.68, 42.13], [-4.57, 2.67, 41.33], [-5.71, -3.27, 40.56], [-4.57, 2.66, 38.96], [-5.71, -3.26, 38.2], [-3.43, 0.71, 37.36], [-5.73, -3.2, 35.85], [-0.02, 6.66, 35.03], [-4.57, 2.68, 34.52], [-5.71, 0.68, 45.16], [-3.42, 4.64, 44.54], [-4.56, -1.29, 43.66], [-3.42, 4.64, 42.13], [-4.57, -1.29, 41.33], [-5.71, 0.69, 40.56], [-4.55, -1.29, 38.96], [-5.7, 0.68, 38.19], [-3.43, 4.63, 37.38], [-5.75, 0.63, 35.83], [0.02, 2.67, 34.99], [-4.51, -1.32, 34.29], [-2.28, -1.29, 45.16], [0.0, 2.66, 44.54], [-1.14, 4.64, 43.66], [0.0, 2.66, 42.13], [-1.14, 4.65, 41.33], [-2.28, -1.29, 40.56], [-1.15, 4.66, 38.96], [-2.28, -1.29, 38.2], [0.01, 2.67, 37.45], [-2.28, -1.3, 35.86], [-3.38, 4.65, 35.02], [-1.11, 4.7, 34.28], [-2.28, 2.66, 45.16], [0.0, 6.62, 44.54], [-1.14, 0.68, 43.66], [0.0, 6.62, 42.13], [-1.14, 0.69, 41.33], [-2.28, 2.67, 40.56], [-1.15, 0.67, 38.96], [-2.27, 2.68, 38.2], [-6.83, 2.67, 37.37], [-2.2, 2.67, 35.85], [-3.42, 0.67, 35.0], [-1.17, 0.7, 34.29]], "largest_force_eV_per_A": 0.022}, "notes_on_the_results": {"warnings": ["The joined cell has rearranged, moving an atom of Pb in PbI₂ by 2.1 Å, and another search could end elsewhere.", "The crystals have begun to react or mix, and the values include that. These atoms have lost at least half of their shortest bonds to their own crystal, and are bonded to the other: 1 Pb of PbI₂ (from I to Ir).", "The comparison with measurements had no search of the whole zone, and took every spin–orbit shift from r²SCAN, so it doesn't test how the edges of PbI₂ are found here."]}, "run_times": ["structure search with the learned potential PET-MAD and D3 (84 atoms): 170 s on 16 vCPUs (AMD EPYC).", "r²SCAN+rVV10 potentials and edges of a bulk crystal in our DFT code (6 atoms): 5 s on 16 vCPUs (AMD EPYC).", "HSE06 band edges of a bulk crystal in our DFT code (6 atoms): 16 s on 16 vCPUs (AMD EPYC).", "r²SCAN+rVV10 relaxation of a slab in our DFT code, 3 runs (36 to 84 atoms): 28 to 194 s each on 16 vCPUs (AMD EPYC, Intel Xeon).", "r²SCAN+rVV10 single point of a slab in our DFT code (84 atoms): 358 s on 60 vCPUs (Intel Xeon).", "r²SCAN+rVV10 single point of a slab in our DFT code, 2 runs (36 to 48 atoms): 44 to 71 s each on 16 vCPUs (AMD EPYC, Intel Xeon).", "HSE06 band edges of PbI₂, at listed points and over the zone, in our DFT code (6 atoms): 19 s on 16 vCPUs (Intel Xeon).", "HSE06 band edges of PbI₂ over the zone, without and with spin–orbit coupling, each started from r²SCAN, in our DFT code (6 atoms): 486 s on 16 vCPUs (Intel Xeon)."]}